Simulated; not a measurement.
{"property": "how strain changes a point defect's energies", "host": "polar Hf0.5Zr0.5O2 with its cations ordered", "formula": "HfZrO4", "defect": "Y on a site of Hf paired with a vacancy of O", "symbol": "Y_Hf–v_O", "method": "Plane-wave PAW DFT, in a supercell of 144 sites with one k-point away from Γ, Gaussian smearing of 0.01 eV and no symmetry, at 0 K and without vibrations, dispersion or spin–orbit coupling. Each charge starts from its own lowest site, structure and spin, which a search of many sites, rebonded shapes and random moves had found in r²SCAN and HSE06, without strain and with an older build. HSE06 relaxed the atoms to 0.005 eV/Å without strain, and to 0.01 at each strain of the series. DD-r²SCAN and r²SCAN each moved the atoms again, without strain. Each method has its own lattice and elastic constants, and its cutoff's middle is 510 eV in HSE06, 570 eV in DD-r²SCAN and 570 eV in r²SCAN. DD-r²SCAN is a dielectric-dependent global hybrid on r²SCAN, whose 20.5% of exact exchange is the inverse of r²SCAN's optical permittivity. Each relaxed cell was searched for lower electronic states, with an open shell's net spin held. A strained one starts from the unstrained structure and magnetic order, so another form may come lower under strain. Dipoles come from the stress less the perfect supercell's, averaged over the defect's own symmetry. Charged formation energies have Kumagai and Oba's correction, with r²SCAN's static permittivity and its slope in the strain. Their dipoles take the band edge's own slope, in place of the program's estimated offset.", "known_error": "Against measurements, and as a share of their mean size, HSE06 missed the volumes of 12 dopants in Si, Ge, GaAs and diamond by 20% on average, the pressure shifts of 16 levels in Si, Ge, GaAs and InP by 19%, and the traceless dipoles of 6 defects in Si and diamond by 26%, with every clear sign right. Most of those levels' shifts are largely the band's own. No other host was checked, and so no oxide or nitride.", "definitions": "Strain and stress are positive in tension. The conventional cell's a lies along x and its b in the plane of x and y, and tensors are listed as xx, yy, zz, yz, xz and xy. The elastic dipole is minus the formation energy's slope in the strain, with the atoms' chemical potentials fixed. The relaxation volume is that energy's slope in the pressure, where 1 Å³ is 6.24 meV/GPa. It's the crystal's change of volume at a fixed number of sites. An atom's listed neighbours are only its nearest, and may leave out bonds that are over about a tenth longer. So these volumes and the series leave out the new site that a vacancy's atom may take elsewhere, which its formation volume and enthalpy would include. A charged defect's values depend on where its electrons go, and have the Fermi level tied to the valence band's top unless they name the conduction band. Where a strain splits either edge, dipoles and slopes take its mean, while the series takes the highest valence state and the lowest conduction one. Under biaxial strain the crystal is a film on the named plane with a free face, and under uniaxial stress a bar along the named direction with free sides, both by linear elasticity. The values hold only for the printed form and its copies under the host's symmetry. Any form on an unlike site or along an unlike bond wasn't strained, though it can lie close in energy and have slopes of the other sign.", "notes": ["By the search it can also take the charge -3, at which it wasn't strained.", "All the methods share a supercell and k-point that needn't have the host's symmetry. Where an unpaired electron has nearly equal orbitals to choose from, that can pick one or turn the dipole."], "host_crystal": {"space_group": "Pc", "a_b_c_Å": {"HSE06": [5.256, 5.046, 5.072], "DD-r²SCAN": [5.242, 5.034, 5.059], "r²SCAN": [5.265, 5.051, 5.078]}, "β_in_HSE06_degrees": 90.2, "volume_per_atom_Å3": {"HSE06": 11.21, "DD-r²SCAN": 11.13, "r²SCAN": 11.25}, "bulk_modulus_GPa": {"HSE06": 215, "DD-r²SCAN": 227, "r²SCAN": 214}, "elastic_constants_in_HSE06_GPa": {"C11": 370, "C12": 141, "C13": 105, "C22": 415, "C23": 132, "C25": 3, "C33": 406, "C35": 3, "C44": 95, "C46": -2, "C55": 88, "C66": 130}, "band_gap_eV": {"HSE06": 5.63, "DD-r²SCAN": 6.36, "r²SCAN": 4.47}, "gap_under_pressure_meV_per_GPa": {"HSE06": 10.9, "DD-r²SCAN": 13.5, "r²SCAN": 13.0}, "dipole_to_add_per_unit_charge_for_the_conduction_band_in_HSE06_eV": [-0.3, 3.6, 4.3, 0.0, 0.6, 0.0]}, "states": [{"charge": 1, "net_spin_μB": 0, "structure_in_HSE06": {"point_group_within_0.1_Å": "1", "in_words": "One Y has 6 O at 2.17 to 2.31 Å, and lies on a site of Hf, which in the perfect crystal has 7 neighbours at a mean 2.15 Å. A site of O, which in the perfect crystal has 3 neighbours at a mean 2.11 Å, is empty, with 1 Y at 2.11 Å, 1 Zr at 2.36 Å and 1 Hf at 2.36 Å from its middle. The host's other largest moves are O by 0.36 Å and O by 0.34 Å.", "nearest_atoms_Å": ["Y 0.44 -0.87 0.41", "O -0.99 -1.93 1.66", "O -1.11 2.88 -0.94", "O 2.07 0.33 -0.52", "O 1.72 -2.20 1.63", "O 1.05 0.22 2.26", "O 1.58 -2.24 -0.98", "O -1.16 -1.80 -0.98", "Hf -2.38 1.94 0.40", "Zr 0.20 1.97 -2.41", "O -1.48 0.74 1.84"]}, "Bader_charges_and_volumes_in_HSE06": "Y +2.25 e and 12.7 Å³; the perfect host's Hf +2.78 e and 9.7 Å³; the perfect host's O -1.38 e and 11.9 Å³; the perfect host's Zr +2.74 e and 9.8 Å³", "elastic_dipole_eV": {"HSE06": [6.3, 5.0, 10.1, -1.8, -0.1, -1.0], "DD-r²SCAN": [6.9, 5.4, 10.7, -1.8, -0.1, -0.9], "r²SCAN": [7.0, 5.4, 10.3, -1.7, -0.2, -0.8]}, "relaxation_volume_Å3": {"HSE06": 5.4, "DD-r²SCAN": 5.5, "r²SCAN": 5.7}, "relaxation_volume_with_the_Fermi_level_at_the_conduction_band_Å3": {"HSE06": 7.1, "DD-r²SCAN": 7.7, "r²SCAN": 7.8}, "slopes_of_the_formation_energy": {"meV_per_%_of_biaxial_strain": {"(0 0 1)": {"HSE06": -54, "DD-r²SCAN": -59, "r²SCAN": -62}}, "meV_per_%_of_strain_under_uniaxial_stress": {"[1 0 0]": {"HSE06": -32, "DD-r²SCAN": -33, "r²SCAN": -35}}}}, {"charge": 0, "net_spin_μB": 1, "structure_in_HSE06": {"point_group_within_0.04_Å": "1", "in_words": "One Y has 6 O at 2.21 to 2.32 Å, and lies on a site of Hf, which in the perfect crystal has 7 neighbours at a mean 2.15 Å. A site of O, which in the perfect crystal has 3 neighbours at a mean 2.11 Å, is empty, with 1 Y at 2.00 Å, 1 Zr at 2.25 Å and 1 Hf at 2.25 Å from its middle. The largest moments, in μB, are 0.29 on Zr, 0.20 on Y and 0.18 on Hf.", "nearest_atoms_Å": ["Y 0.42 -0.83 0.37", "O -0.98 -1.93 1.67", "O 2.19 0.24 -0.47", "O 1.05 0.18 2.27", "Hf -2.25 1.89 0.37", "Zr 0.17 1.88 -2.28", "O 1.58 -2.28 -0.96", "O 1.73 -2.23 1.65", "O -1.16 -1.89 -0.96"]}, "Bader_charges_and_volumes_in_HSE06": "Y +2.17 e and 13.0 Å³", "elastic_dipole_eV": {"HSE06": [4.5, 5.7, 7.6, -1.1, 0.2, 0.1], "DD-r²SCAN": [5.2, 6.3, 8.2, -0.9, 0.3, 0.2], "r²SCAN": [5.1, 6.0, 8.0, -0.9, 0.1, 0.2]}, "relaxation_volume_Å3": {"HSE06": 4.4, "DD-r²SCAN": 4.6, "r²SCAN": 4.8}, "slopes_of_the_formation_energy": {"meV_per_%_of_biaxial_strain": {"(0 0 1)": {"HSE06": -57, "DD-r²SCAN": -65, "r²SCAN": -63}}, "meV_per_%_of_strain_under_uniaxial_stress": {"[1 0 0]": {"HSE06": -16, "DD-r²SCAN": -19, "r²SCAN": -19}}}}, {"charge": -1, "net_spin_μB": 0, "structure_in_HSE06": {"point_group_within_0.1_Å": "1", "in_words": "One Y has 6 O at 2.17 to 2.32 Å, and lies on a site of Hf, which in the perfect crystal has 7 neighbours at a mean 2.15 Å. A site of O, which in the perfect crystal has 4 neighbours at a mean 2.19 Å, is empty, with 1 Y at 2.03 Å, 2 Zr at 2.14 to 2.27 Å and 1 Hf at 2.24 Å from its middle.", "nearest_atoms_Å": ["Y 0.65 0.50 -0.60", "Zr 0.41 -1.88 1.86", "O -0.21 2.28 -1.48", "Hf -1.90 -1.89 -0.64", "Zr -2.23 0.49 1.87", "O 1.29 1.49 1.33", "O -0.92 -0.56 -1.91", "O 2.51 1.54 -1.44", "O 1.84 -0.94 -1.96", "O 1.99 -0.91 0.65"]}, "Bader_charges_and_volumes_in_HSE06": "Y +2.16 e and 12.4 Å³", "elastic_dipole_eV": {"HSE06": [3.9, 10.1, 7.1, -0.7, 0.7, -0.4], "DD-r²SCAN": [4.7, 10.8, 7.6, -0.7, 0.7, -0.4], "r²SCAN": [4.2, 10.2, 7.2, -0.7, 0.7, -0.5]}, "relaxation_volume_Å3": {"HSE06": 5.0, "DD-r²SCAN": 5.3, "r²SCAN": 5.2}, "relaxation_volume_with_the_Fermi_level_at_the_conduction_band_Å3": {"HSE06": 3.3, "DD-r²SCAN": 3.1, "r²SCAN": 3.1}, "slopes_of_the_formation_energy": {"meV_per_%_of_biaxial_strain": {"(0 0 1)": {"HSE06": -99, "DD-r²SCAN": -110, "r²SCAN": -101}}, "meV_per_%_of_strain_under_uniaxial_stress": {"[1 0 0]": {"HSE06": 1, "DD-r²SCAN": -1, "r²SCAN": 0}}}}], "levels": [{"transition": "(+1/0)", "above_the_valence_band_eV": {"HSE06": 3.88, "DD-r²SCAN": 4.2, "r²SCAN": 3.06}, "growth_of_its_distance_from_the_valence_band_meV_per_GPa": {"HSE06": -6, "DD-r²SCAN": -5, "r²SCAN": -6}, "growth_of_its_distance_from_the_conduction_band_meV_per_GPa": {"HSE06": 17, "DD-r²SCAN": 19, "r²SCAN": 19}}, {"transition": "(0/-1)", "notes": ["These charges' lowest forms are different centres, on unlike sites, along unlike axes or with their parts exchanged. So this level and its shifts hold only if the defect can move from one to the other."], "above_the_valence_band_eV": {"HSE06": 4.33, "DD-r²SCAN": 4.77, "r²SCAN": 3.55}, "growth_of_its_distance_from_the_valence_band_meV_per_GPa": {"HSE06": 4, "DD-r²SCAN": 4, "r²SCAN": 3}, "growth_of_its_distance_from_the_conduction_band_meV_per_GPa": {"HSE06": 7, "DD-r²SCAN": 9, "r²SCAN": 10}}], "agreement_of_the_methods": "Each of the defect's volumes and slopes has 3 methods. Of the 14 that aren't close to zero, they agree on every sign, and their range is a median 10% of the largest size. They agree on the order of the charges' volumes.", "series_in_HSE06": {"hydrostatic_pressure": {"volume_change_%": [-1.5, 0.0, 1.5], "pressure_GPa": [3.38, 0.0, -3.06], "band_gap_eV": [5.668, 5.627, 5.598], "charge_+1": {"change_in_formation_energy_meV": [106, 0, -111], "the_same_at_the_conduction_band_meV": [148, 0, -139], "mean_distance_from_Y_to_its_6_nearest_O_Å": [2.228, 2.238, 2.247], "mean_distance_from_an_empty_site_of_O_to_its_neighbours_Å": [2.261, 2.279, 2.298]}, "charge_0": {"change_in_formation_energy_meV": [88, 0, -90], "mean_distance_from_Y_to_its_6_nearest_O_Å": [2.256, 2.266, 2.276], "mean_distance_from_an_empty_site_of_O_to_its_neighbours_Å": [2.148, 2.166, 2.184]}, "charge_-1": {"change_in_formation_energy_meV": [101, 0, -101], "mean_distance_from_Y_to_its_6_nearest_O_Å": [2.262, 2.274, 2.287], "mean_distance_from_an_empty_site_of_O_to_its_neighbours_Å": [2.154, 2.17, 2.186]}, "(+1/0)_above_the_valence_band_eV": [3.865, 3.883, 3.904], "(0/-1)_between_different_centres_above_the_valence_band_eV": [4.342, 4.328, 4.317]}, "biaxial_strain_on_(0 0 1)": {"strain_%": [-2.0, -1.0, 0.0, 1.0, 2.0], "stress_GPa": [-10.21, -4.89, 0.0, 4.36, 8.01], "volume_change_per_unit_strain": 1.42, "band_gap_eV": [5.648, 5.638, 5.627, 5.625, 5.643], "rise_of_the_valence_top_beyond_its_mean_slope_meV": [0, -1, 0, -4, -19], "charge_+1": {"change_in_formation_energy_meV": [88, 48, 0, -60, -133], "the_same_at_the_conduction_band_meV": [109, 59, 0, -61, -117], "mean_distance_from_Y_to_its_6_nearest_O_Å": [2.222, 2.229, 2.238, 2.246, 2.256], "mean_distance_from_an_empty_site_of_O_to_its_neighbours_Å": [2.244, 2.262, 2.279, 2.297, 2.314]}, "charge_0": {"change_in_formation_energy_meV": [93, 53, 0, -61, -124], "mean_distance_from_Y_to_its_6_nearest_O_Å": [2.248, 2.257, 2.266, 2.276, 2.285], "mean_distance_from_an_empty_site_of_O_to_its_neighbours_Å": [2.135, 2.15, 2.166, 2.182, 2.197]}, "charge_-1": {"change_in_formation_energy_meV": [165, 93, 0, -102, -197], "mean_distance_from_Y_to_its_6_nearest_O_Å": [2.256, 2.265, 2.274, 2.285, 2.296], "mean_distance_from_an_empty_site_of_O_to_its_neighbours_Å": [2.137, 2.154, 2.17, 2.186, 2.204]}, "(+1/0)_above_the_valence_band_eV": [3.888, 3.888, 3.883, 3.882, 3.893], "(0/-1)_between_different_centres_above_the_valence_band_eV": [4.4, 4.368, 4.328, 4.288, 4.254]}, "uniaxial_stress_along_[1 0 0]": {"strain_%": [-1.0, 0.0, 1.0], "stress_GPa": [-3.24, 0.0, 2.98], "volume_change_per_unit_strain": 0.55, "band_gap_eV": [5.607, 5.627, 5.648], "charge_+1": {"change_in_formation_energy_meV": [28, 0, -35], "the_same_at_the_conduction_band_meV": [8, 0, -13], "mean_distance_from_Y_to_its_6_nearest_O_Å": [2.234, 2.238, 2.241], "mean_distance_from_an_empty_site_of_O_to_its_neighbours_Å": [2.27, 2.279, 2.288]}, "charge_0": {"change_in_formation_energy_meV": [14, 0, -17], "mean_distance_from_Y_to_its_6_nearest_O_Å": [2.262, 2.266, 2.27], "mean_distance_from_an_empty_site_of_O_to_its_neighbours_Å": [2.159, 2.166, 2.173]}, "charge_-1": {"change_in_formation_energy_meV": [-3, 0, 0.0], "mean_distance_from_Y_to_its_6_nearest_O_Å": [2.27, 2.274, 2.278], "mean_distance_from_an_empty_site_of_O_to_its_neighbours_Å": [2.164, 2.17, 2.177]}, "(+1/0)_above_the_valence_band_eV": [3.869, 3.883, 3.901], "(0/-1)_between_different_centres_above_the_valence_band_eV": [4.311, 4.328, 4.345]}}, "run_times": ["HSE06 relaxation and search for lower states of the perfect supercell, in the DFT code (144 atoms): 38 s on one H100.", "HSE06 relaxation and search for lower states, in the DFT code, 3 runs (143 atoms): 42 to 60 s each on one H100.", "HSE06 relaxations and searches for lower states under strain of the perfect supercell, in the DFT code, 2 runs (144 atoms): 71 to 140 s each on one H200.", "HSE06 relaxations and searches for lower states under strain of the perfect supercell, in the DFT code (144 atoms): 72 s on one H100.", "HSE06 relaxations and searches for lower states under strain, in the DFT code, 3 runs (143 atoms): 201 to 295 s each on one H100.", "DD-r²SCAN relaxation and search for lower states of the perfect supercell, in the DFT code (144 atoms): 51 s on one H100.", "DD-r²SCAN relaxation and search for lower states, in the DFT code, 3 runs (143 atoms): 49 to 61 s each on one H100.", "r²SCAN relaxation and search for lower states of the perfect supercell, in the DFT code (144 atoms): 185 s on 8 vCPUs (AMD EPYC).", "r²SCAN relaxation and search for lower states, in the DFT code, 3 runs (143 atoms): 404 to 821 s each on 8 vCPUs (AMD EPYC 9755)."]}